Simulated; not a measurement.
{"formula": "Fr2RbZnF6", "space_group": "Fm-3m", "property": "magnetic ordering temperature, exchange couplings and magnons", "method": {"name": "r²SCAN linear response, with a classical Monte Carlo", "program": "The DFT code and UppASD 6.0.2"}, "notes": ["These values belong to the calculated collinear order, which may well not be the real one, and another order would have others.", "The spins are turned slightly, with all the electrons free to relax, and the energy is mapped on E = −Σ J e·e over pairs of unit vectors, so a positive J favours parallel spins.", "The Curie–Weiss temperature is much rougher than an ordering temperature, and can have the wrong sign where couplings compete.", "A coupling's neighbours are the number of such pairs that an atom of its first site has, on average.", "The values leave out spin–orbit coupling.", "The remaining notes are on the crystal's structure and ground state.", "Nearly all the compounds of Fr from which the hull is built are copies of like elements' compounds, so a missing competing phase is likelier than usual.", "Without a U, r²SCAN can turn an insulating oxide or halide with moments into a metal.", "r²SCAN can give a metal moments that are too large, or that the real one lacks, and can choose the wrong order."], "caution": "Some of these results are doubtful; see the notes after them.", "values": {"curie_temperature_K": 55, "mean_field_temperature_K": 73, "curie_weiss_temperature_K": 73, "model_keeps_the_order": true, "magnon_bandwidth_meV": 77, "spin_wave_stiffness_meV_Å2": 516, "exchange_stiffness_pJ_per_m": 1.0, "mean_spins_with_what_they_induce_μB": {"Zn": 1.0}, "chief_couplings": [{"pair": "Zn–Zn", "distance_Å": 6.55, "neighbours": 12, "J_meV": 0.03}, {"pair": "Zn–Zn", "distance_Å": 9.26, "neighbours": 6, "J_meV": 3.19}, {"pair": "Zn–Zn", "distance_Å": 13.09, "neighbours": 12, "J_meV": -0.06}]}, "structure": {"cell": {"a": 9.256}, "sites": [["Fr", "8c", 0.25, 0.25, 0.25], ["Rb", "4a", 0, 0, 0], ["Zn", "4b", 0.5, 0.5, 0.5], ["F", "24e", 0.2894, 0, 0]], "relaxed_in": "r²SCAN", "starting_structure": "a guess, made by putting other elements into another crystal's structure, with its cell estimated from like compounds, by learned potentials and a fit to DFT's volumes"}, "ground_state": {"method": "r²SCAN", "program": "dft", "energy_above_hull_meV_per_atom": 0, "magnetic_order": "ferromagnetic", "kind_of_order_is_decided_in_this_method": false}, "notes_on_the_results": {"notes": ["No d or f shell in it has a moment of over 0.25 μB, so the model takes the atoms with the largest moments for its spins. Such moments needn't act as rigid spins, so its temperatures may be far off.", "An oxide or a halide without a gap is often a false metal, whose couplings can be far from the real crystal's.", "In this calculation it is a metal. The moment on F (0.12 μB) counts as induced, and not as a spin. Induced moments are by Hirshfeld's partitioning.", "All of one atom's couplings add up to: Zn +18.9 meV. The model fades them out between 12 and 24 Å, and each sum is of the faded ones, though the chief couplings are given whole.", "In the model this order is stable against every small turn, so no spiral, canting or other order lies lower.", "Moments this small change their size as they turn, which the model leaves out, so the temperatures may be wrong by a factor of two or more.", "The magnons are from linear spin-wave theory without anisotropy. The higher magnons would be broadened by the electrons' spin flips. The model holds these small moments at a fixed size, so its magnons may be far off.", "The response is on a k-mesh of 432 points, with a smearing of 0.1 eV.", "A metal's distant couplings converge slowly. In our test on 142 metals of up to 16 atoms, by the force theorem, a k-mesh 1.5 times as fine, with the couplings faded out by 36 Å, changed the mean-field temperature by a median 1%. It changed those stiffnesses and magnon speeds that we would give as values by a median 3%, and one in ten by over 14%, and it reversed the order's stability against small turns in 9 of the metals.", "The remaining notes are on the crystal's structure and ground state.", "The magnetic order is undecided, since the lowest states are too close to rank with confidence.", "The Zn ions lie on a symmetry axis and, by a rough count from the net moment, may have their d level partly filled. Uniform strains that split it led to no clearly lower state, but no run started from a Jahn–Teller distortion that alternates from ion to ion. So r²SCAN could have missed a gap that needs such a distortion, or an order of the orbitals or charges."]}, "run_times": {"this_property": ["r²SCAN single point (10 atoms, 4×4×4 k-mesh, spin-polarised, light settings): 14 s on 4 vCPUs (Intel Xeon).", "r²SCAN single point with exchange couplings (10 atoms, 432 k-points, spin-polarised): 8.1 min on 4 vCPUs (Intel Xeon).", "UppASD, classical Heisenberg Monte Carlo temperature scan with the model's ground state and spin waves (1 spin and 160 couplings per cell, supercells of some thousands of spins): 2.2 min on 2 vCPUs (Intel Xeon).", "Together these used 38 vCPU-minutes."]}}